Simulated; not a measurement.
{"material": "P-3m1 BaMg₂As₂(0001) on I4/mmm La₂O₂Te(101)", "family": "junctions of semiconductors and insulators", "design": {"substrate": "La2O2Te", "film": "BaMg2As2", "fit": 1}, "method": "One abrupt interface between two stoichiometric slabs in vacuum, at 0 K, with the film strained to the substrate. Indices are on the axes of each space group's standard setting. Each crystal was relaxed beforehand in r²SCAN+rVV10 in VASP. The learned potential PET-MAD ranked its faces and endings, and with D3 chose the arrangement, and but for magnetic metals and some other magnets set the film's thinning and inner displacements and each slab's far face, which DFT holds as they are. r²SCAN+rVV10 in our DFT code (PAW, 480 eV, dipole correction) relaxed up to 6 Å on each side of the interface, and the same atoms of each slab alone, for up to three pairs of endings. The values are those of the pair with the highest work of separation less the cost of its two cuts, which is the potential's less what the bare slabs gain in DFT. Band edges are those of the unstrained bulk crystals in HSE06, plus any spin–orbit shift from r²SCAN in VASP, lined up by the atoms' potentials in each slab's middle, and followed to the interface along any field there.", "check_against_measurements": {"summary": "The valence offsets were compared with published measurements on 103 pairs, whatever face was measured, and the conduction offsets on 40, many of them derived from measured gaps. They were 0.91 and 0.93 eV off (root mean square). Half of the valence offsets were within 0.38 eV, but 19 missed by over 1 eV, and the worst by 3.9 eV. Sorted afterwards, those with a face that is said to be made neutral by a partly filled plane, or with a warning of a field, did no better than predicting no change, and those with a gap of over 6 eV were about 1.2 eV off. The work and the dipole are unchecked. About a fifth of the library was added after this comparison: most of its magnets, ordered alloys and semimetals, every crystal of over 24 atoms, and those with Pr, Nd or a noble gas.", "properties": {"valence offset": {"bar": "missed, with a mean error in a change of 0.92 eV, against a bar of 0.35 and 1.76 for predicting no change", "least_change_taken_as_resolved": "0.95 eV"}, "conduction offset": {"bar": "missed, with a mean error in a change of 0.70 eV, against a bar of 0.35 and 1.42 for predicting no change", "least_change_taken_as_resolved": "0.95 eV"}}}, "known_limit": "Our DFT code often warns that a k-mesh, which is shifted off Γ, lacks the crystal's symmetry. For 107 bulk crystals with that warning, the HSE06 gaps were within 0.1 eV of VASP's. Its effect on the slabs is untested.", "warnings": ["Nothing tests how far the two crystals would react in time, or whether this interface could be grown. Other faces, endings or oxygen contents can give very different values."], "caution": "Some of these results are doubtful; see the notes after them.", "substrate": {"formula": "La2O2Te", "space_group": "I4/mmm", "lattice_lengths_A": [4.113, 4.113, 13.07], "face": "(101)", "cells_in_the_ending": 1, "outer_planes_before_relaxing": "La, O at 0.4 Å, Te at 1.3 Å, O at 2.3 Å", "on_the_relaxed_bare_face": "each element's outermost atom lies at a depth of 0.0 Å for La, 0.1 Å for O and 1.1 Å for Te", "hse06_gap_eV": 2.62, "r2scan_rvv10_gap_without_spin_orbit_coupling_eV": 2.46, "spin_orbit_coupling_included": true, "bare_ionisation_energy_eV": 2.98, "bare_electron_affinity_eV": 0.37}, "film": {"formula": "BaMg2As2", "space_group": "P-3m1", "lattice_lengths_A": [4.468, 4.468, 7.729], "face": "(0001)", "cells_in_the_ending": 1, "outer_planes_before_relaxing": "Mg, As at 0.8 Å, Ba at 2.9 Å", "on_the_relaxed_bare_face": "each element's outermost atom lies at a depth of 0.0 Å for Mg, 0.6 Å for As and 2.7 Å for Ba", "note": "The lattice lengths are the unstrained crystal's, and the bare levels the strained film's.", "hse06_gap_eV": 1.57, "r2scan_rvv10_gap_without_spin_orbit_coupling_eV": 1.4, "spin_orbit_coupling_included": true, "bare_ionisation_energy_eV": 4.34, "bare_electron_affinity_eV": 2.76}, "fit": "8 cells of BaMg₂As₂(0001) on 5 of La₂O₂Te(101), with [11-20] along [1-3-1], in 140.9 Å² and 245 atoms; the film is strained by +3.2% and −1.3% in the plane and −0.4% along its normal", "values": {"valence_offset_eV": 0.43, "conduction_offset_eV": -0.61, "work_of_separation_J_per_m2": 1.05, "shortest_distance_across_A": 1.97, "interface_dipole_eV": 1.78, "alignment": "straddling (type I), with the lower conduction edge in BaMg₂As₂ and the higher valence edge in BaMg₂As₂"}, "standard_errors": {}, "definitions": {"valence_offset_eV": "The film's valence edge less the substrate's.", "conduction_offset_eV": "The film's conduction edge less the substrate's.", "work_of_separation_J_per_m2": "The energy to part the interface into two relaxed slabs, with the film still strained.", "shortest_distance_across_A": "The shortest distance between an atom of the substrate and one of the film.", "interface_dipole_eV": "How far joining raises the film's levels against the substrate's, from where a common vacuum level puts them."}, "search": ["the learned potential PET-MAD, with D3's dispersion, relaxed 32 placings, and has a work of separation of 1.01 J/m² for this one", "La₂O₂Te ends, before relaxing and in one cell of its face, in La, O at 0.4 Å, Te at 1.3 Å, O at 2.3 Å", "BaMg₂As₂ ends, before relaxing and in one cell of its face, in Mg, As at 0.8 Å, Ba at 2.9 Å"], "other_endings": [], "bonding": "shortest distance across 1.97 Å (Mg–O, the film's atom first); contacts within 1.17 times their covalent radii and 0.7 Å of both atoms' shortest: Mg–O 2.8 per nm² at 1.97–2.07 Å, Mg–Te 2.1 per nm² at 3.03–3.18 Å, As–La 5.7 per nm² at 3.03–3.57 Å, Mg–La 2.8 per nm² at 3.49–3.61 Å", "structure": {"cell_A": [[-6.17, -6.851, 0.0], [14.396, -6.851, 0.0], [0.0, 0.0, 56.0]], "symbols": "La O Te O La La O Te O La La O Te O La La O Te O La La O Te O La La O Te O La La O Te O La La O Te O La La O Te O La La O Te O La La O Te O La La O Te O La La O Te O La La O Te O La La O Te O La La O Te O La La O Te O La La O Te O La La O Te O La La O Te O La La O Te O La La O Te O La La O Te O La La O Te O La La O Te O La Mg As Ba As Mg Mg As Ba As Mg Mg As Ba As Mg Mg As Ba As Mg Mg As Ba As Mg Mg As Ba As Mg Mg As Ba As Mg Mg As Ba As Mg Mg As Ba As Mg Mg As Ba As Mg Mg As Ba As Mg Mg As Ba As Mg Mg As Ba As Mg Mg As Ba As Mg Mg As Ba As Mg Mg As Ba As Mg Mg As Ba As Mg Mg As Ba As Mg Mg As Ba As Mg Mg As Ba As Mg Mg As Ba As Mg Mg As Ba As Mg Mg As Ba As Mg Mg As Ba As Mg", "substrate_atoms": 125, "positions_from_the_learned_potential_A": [[-2.06, -6.45, 7.59], [-0.0, -5.45, 7.73], [12.34, -8.89, 8.65], [-2.06, -5.72, 9.69], [0.0, -4.55, 9.94], [-0.0, -0.61, 11.33], [-0.0, -6.27, 11.63], [-2.06, -3.15, 12.6], [-0.0, -0.03, 13.58], [0.0, -5.74, 13.94], [-0.0, -1.79, 15.18], [12.34, -7.5, 15.54], [-2.06, -4.38, 16.52], [-0.0, -1.26, 17.5], [12.34, -6.98, 17.86], [-0.0, -3.02, 19.11], [12.34, -8.73, 19.47], [-2.06, -5.62, 20.45], [0.03, -2.49, 21.43], [12.35, -8.17, 21.69], [0.05, -4.11, 23.18], [-2.04, -3.09, 23.26], [-2.13, -6.61, 24.38], [-0.01, -3.02, 25.54], [12.18, -9.08, 25.35], [2.06, -6.45, 7.59], [4.11, -5.45, 7.73], [2.06, -2.04, 8.65], [2.06, -5.72, 9.69], [4.11, -4.55, 9.94], [-2.06, -7.46, 11.33], [4.11, -6.27, 11.63], [2.06, -3.15, 12.6], [-2.06, -6.88, 13.58], [4.11, -5.74, 13.94], [-2.06, -8.64, 15.18], [-4.11, -7.5, 15.54], [2.06, -4.38, 16.52], [-2.06, -8.12, 17.5], [-4.11, -6.98, 17.86], [4.11, -3.02, 19.11], [2.06, -1.88, 19.47], [2.06, -5.62, 20.45], [4.13, -2.47, 21.45], [2.06, -1.29, 21.73], [4.12, -4.17, 23.09], [2.1, -2.98, 23.43], [1.97, -6.7, 24.5], [4.14, -3.51, 25.4], [2.18, -2.11, 25.6], [8.23, -13.3, 7.59], [-4.11, -5.45, 7.73], [8.23, -8.89, 8.65], [8.23, -12.57, 9.69], [10.28, -11.4, 9.94], [10.28, -7.46, 11.33], [-4.11, -6.27, 11.63], [8.23, -10.0, 12.6], [10.28, -6.88, 13.58], [-4.11, -5.74, 13.94], [10.28, -8.64, 15.18], [8.23, -7.5, 15.54], [8.23, -11.23, 16.52], [10.28, -8.12, 17.5], [8.23, -6.98, 17.86], [10.28, -9.87, 19.11], [8.23, -8.73, 19.47], [8.23, -12.47, 20.45], [10.28, -9.31, 21.39], [8.21, -8.18, 21.72], [10.26, -11.12, 22.95], [8.16, -9.99, 23.19], [8.08, -13.58, 24.15], [10.25, -10.29, 25.11], [8.23, -9.39, 25.42], [6.17, -6.45, 7.59], [8.23, -5.45, 7.73], [0.0, -8.89, 8.65], [6.17, -5.72, 9.69], [8.23, -4.55, 9.94], [2.06, -7.46, 11.33], [8.23, -6.27, 11.63], [6.17, -3.15, 12.6], [2.06, -6.88, 13.58], [8.23, -5.74, 13.94], [2.06, -8.64, 15.18], [-0.0, -7.5, 15.54], [6.17, -4.38, 16.52], [2.06, -8.12, 17.5], [0.0, -6.98, 17.86], [2.06, -9.87, 19.11], [0.0, -8.73, 19.47], [6.17, -5.62, 20.45], [2.05, -9.32, 21.45], [-0.01, -8.15, 21.78], [8.2, -4.21, 23.04], [6.18, -3.04, 23.45], [6.08, -6.91, 24.6], [2.11, -10.6, 25.41], [0.06, -9.34, 25.79], [10.28, -6.45, 7.59], [6.17, -12.3, 7.73], [4.11, -8.89, 8.65], [10.28, -5.72, 9.69], [6.17, -11.4, 9.94], [6.17, -7.46, 11.33], [12.34, -6.27, 11.63], [4.11, -10.0, 12.6], [6.17, -6.88, 13.58], [6.17, -12.59, 13.94], [6.17, -8.64, 15.18], [4.11, -7.5, 15.54], [4.11, -11.23, 16.52], [6.17, -8.12, 17.5], [4.11, -6.98, 17.86], [6.17, -9.87, 19.11], [4.11, -8.73, 19.47], [10.28, -5.62, 20.45], [6.12, -9.32, 21.4], [4.1, -8.19, 21.78], [6.14, -11.15, 22.93], [4.12, -9.97, 23.41], [10.1, -6.77, 24.35], [6.32, -10.76, 25.38], [4.23, -9.7, 25.75], [-5.41, -6.49, 48.41], [0.14, -2.19, 47.84], [12.66, -7.33, 45.66], [-5.43, -6.46, 43.57], [0.12, -2.17, 42.77], [-5.42, -6.48, 40.88], [0.14, -2.18, 40.08], [12.65, -7.32, 37.98], [-5.43, -6.46, 35.87], [0.12, -2.17, 35.07], [-5.42, -6.48, 33.18], [0.14, -2.18, 32.38], [12.71, -7.28, 30.29], [-5.49, -6.71, 27.93], [-0.06, -2.64, 27.59], [2.04, -3.92, 48.41], [1.43, -6.47, 47.84], [-0.45, -4.76, 45.66], [2.02, -3.9, 43.57], [1.41, -6.45, 42.77], [2.03, -3.91, 40.88], [1.42, -6.46, 40.08], [-0.46, -4.75, 37.98], [2.02, -3.9, 35.87], [1.41, -6.45, 35.07], [2.03, -3.91, 33.18], [1.42, -6.46, 32.38], [-0.52, -4.85, 30.36], [2.0, -3.98, 28.27], [1.27, -6.33, 27.37], [-2.33, -3.06, 48.41], [-2.94, -5.62, 47.84], [9.57, -10.75, 45.66], [-2.35, -3.04, 43.57], [-2.96, -5.6, 42.77], [-2.34, -3.05, 40.88], [-2.95, -5.61, 40.08], [9.56, -10.75, 37.98], [-2.35, -3.04, 35.87], [-2.96, -5.6, 35.07], [-2.34, -3.05, 33.18], [-2.95, -5.61, 32.38], [9.46, -10.89, 30.23], [-2.51, -3.11, 28.29], [-2.95, -5.71, 27.21], [-1.04, -7.34, 48.41], [4.51, -3.05, 47.84], [2.63, -1.33, 45.66], [-1.06, -7.32, 43.57], [4.49, -3.03, 42.77], [-1.05, -7.33, 40.88], [4.51, -3.04, 40.08], [2.62, -1.33, 37.98], [-1.06, -7.32, 35.87], [4.49, -3.03, 35.07], [-1.05, -7.33, 33.18], [4.51, -3.04, 32.38], [2.68, -1.37, 30.16], [-1.04, -7.33, 28.12], [3.97, -4.92, 26.76], [6.41, -4.77, 48.41], [5.8, -7.33, 47.84], [3.92, -5.62, 45.66], [6.39, -4.75, 43.57], [5.78, -7.31, 42.77], [6.4, -4.76, 40.88], [5.79, -7.32, 40.08], [3.91, -5.61, 37.98], [6.39, -4.75, 35.87], [5.78, -7.31, 35.07], [6.4, -4.76, 33.18], [5.79, -7.32, 32.38], [3.9, -5.56, 30.37], [6.27, -4.7, 28.15], [5.88, -7.18, 27.6], [3.33, -8.2, 48.41], [2.71, -10.75, 47.84], [0.83, -9.04, 45.66], [3.31, -8.18, 43.57], [2.7, -10.73, 42.77], [3.32, -8.19, 40.88], [2.71, -10.74, 40.08], [0.82, -9.03, 37.98], [3.31, -8.18, 35.87], [2.7, -10.73, 35.07], [3.32, -8.19, 33.18], [2.71, -10.74, 32.38], [0.87, -9.01, 30.16], [3.39, -7.88, 28.11], [8.31, -5.33, 26.6], [10.78, -5.63, 48.41], [10.17, -8.18, 47.84], [8.29, -6.47, 45.66], [10.76, -5.61, 43.57], [10.15, -8.16, 42.77], [10.77, -5.62, 40.88], [10.16, -8.18, 40.08], [8.28, -6.46, 37.98], [10.76, -5.61, 35.87], [10.15, -8.16, 35.07], [10.77, -5.62, 33.18], [10.16, -8.18, 32.38], [8.23, -6.34, 30.4], [10.65, -5.49, 28.08], [10.12, -8.0, 27.97], [7.7, -9.05, 48.41], [7.08, -11.61, 47.84], [5.2, -9.9, 45.66], [7.68, -9.03, 43.57], [7.07, -11.59, 42.77], [7.69, -9.04, 40.88], [7.08, -11.6, 40.08], [5.19, -9.89, 37.98], [7.68, -9.03, 35.87], [7.07, -11.59, 35.07], [7.69, -9.04, 33.18], [7.08, -11.6, 32.38], [5.16, -9.86, 30.23], [7.7, -8.87, 28.35], [6.76, -12.31, 26.61]], "relaxed_positions_A": [[-2.06, -6.45, 7.59], [-0.0, -5.45, 7.73], [12.34, -8.89, 8.65], [-2.06, -5.72, 9.69], [0.0, -4.55, 9.94], [-0.0, -0.61, 11.33], [-0.0, -6.27, 11.63], [-2.06, -3.15, 12.6], [0.0, -0.03, 13.58], [0.0, -5.74, 13.94], [0.0, -1.79, 15.18], [12.34, -7.5, 15.54], [-2.06, -4.38, 16.52], [0.0, -1.26, 17.5], [12.34, -6.98, 17.86], [0.0, -3.02, 19.11], [12.34, -8.73, 19.47], [-2.06, -5.62, 20.45], [0.03, -2.52, 21.44], [12.35, -8.19, 21.72], [0.05, -4.13, 23.24], [-2.02, -3.1, 23.3], [-2.1, -6.67, 24.34], [-0.02, -3.03, 25.61], [12.2, -9.07, 25.4], [2.06, -6.45, 7.59], [4.11, -5.45, 7.73], [2.06, -2.04, 8.65], [2.06, -5.72, 9.69], [4.11, -4.55, 9.94], [-2.06, -7.46, 11.33], [4.11, -6.27, 11.63], [2.06, -3.15, 12.6], [-2.06, -6.88, 13.58], [4.11, -5.74, 13.94], [-2.06, -8.64, 15.18], [-4.11, -7.5, 15.54], [2.06, -4.38, 16.52], [-2.06, -8.12, 17.5], [-4.11, -6.98, 17.86], [4.11, -3.02, 19.11], [2.06, -1.88, 19.47], [2.06, -5.62, 20.45], [4.13, -2.5, 21.46], [2.06, -1.32, 21.76], [4.12, -4.18, 23.16], [2.09, -3.0, 23.48], [1.98, -6.75, 24.47], [4.13, -3.53, 25.46], [2.18, -2.11, 25.66], [8.23, -13.3, 7.59], [-4.11, -5.45, 7.73], [8.23, -8.89, 8.65], [8.23, -12.57, 9.69], [10.28, -11.4, 9.94], [10.28, -7.46, 11.33], [-4.11, -6.27, 11.63], [8.23, -10.0, 12.6], [10.28, -6.88, 13.58], [-4.11, -5.74, 13.94], [10.28, -8.64, 15.18], [8.23, -7.5, 15.54], [8.23, -11.23, 16.52], [10.28, -8.12, 17.5], [8.23, -6.98, 17.86], [10.28, -9.87, 19.11], [8.23, -8.73, 19.47], [8.23, -12.47, 20.45], [10.28, -9.34, 21.4], [8.21, -8.21, 21.75], [10.29, -11.14, 23.0], [8.17, -10.01, 23.24], [8.11, -13.6, 24.15], [10.29, -10.34, 25.17], [8.24, -9.45, 25.49], [6.17, -6.45, 7.59], [8.23, -5.45, 7.73], [0.0, -8.89, 8.65], [6.17, -5.72, 9.69], [8.23, -4.55, 9.94], [2.06, -7.46, 11.33], [8.23, -6.27, 11.63], [6.17, -3.15, 12.6], [2.06, -6.88, 13.58], [8.23, -5.74, 13.94], [2.06, -8.64, 15.18], [0.0, -7.5, 15.54], [6.17, -4.38, 16.52], [2.06, -8.12, 17.5], [0.0, -6.98, 17.86], [2.06, -9.87, 19.11], [0.0, -8.73, 19.47], [6.17, -5.62, 20.45], [2.05, -9.35, 21.46], [-0.01, -8.17, 21.81], [8.2, -4.23, 23.09], [6.18, -3.06, 23.48], [6.08, -6.93, 24.59], [2.1, -10.62, 25.46], [0.05, -9.35, 25.83], [10.28, -6.45, 7.59], [6.17, -12.3, 7.73], [4.11, -8.89, 8.65], [10.28, -5.72, 9.69], [6.17, -11.4, 9.94], [6.17, -7.46, 11.33], [12.34, -6.27, 11.63], [4.11, -10.0, 12.6], [6.17, -6.88, 13.58], [6.17, -12.59, 13.94], [6.17, -8.64, 15.18], [4.11, -7.5, 15.54], [4.11, -11.23, 16.52], [6.17, -8.12, 17.5], [4.11, -6.98, 17.86], [6.17, -9.87, 19.11], [4.11, -8.73, 19.47], [10.28, -5.62, 20.45], [6.13, -9.35, 21.41], [4.1, -8.22, 21.82], [6.16, -11.17, 22.98], [4.11, -9.99, 23.43], [10.08, -6.8, 24.34], [6.31, -10.79, 25.42], [4.21, -9.7, 25.79], [-5.44, -6.47, 48.47], [0.12, -2.17, 47.91], [12.63, -7.31, 45.72], [-5.46, -6.45, 43.63], [0.1, -2.15, 42.84], [-5.45, -6.46, 40.94], [0.11, -2.16, 40.15], [12.62, -7.3, 38.04], [-5.46, -6.45, 35.93], [0.1, -2.15, 35.14], [-5.45, -6.46, 33.24], [0.11, -2.16, 32.45], [12.69, -7.27, 30.36], [-5.51, -6.69, 27.96], [-0.08, -2.64, 27.64], [2.02, -3.9, 48.47], [1.4, -6.45, 47.91], [-0.48, -4.74, 45.72], [2.0, -3.88, 43.63], [1.39, -6.43, 42.84], [2.01, -3.89, 40.94], [1.4, -6.44, 40.15], [-0.49, -4.73, 38.04], [2.0, -3.88, 35.93], [1.39, -6.43, 35.14], [2.01, -3.89, 33.24], [1.4, -6.44, 32.45], [-0.54, -4.83, 30.41], [1.97, -3.96, 28.33], [1.24, -6.3, 27.38], [-2.35, -3.04, 48.47], [-2.97, -5.6, 47.91], [9.55, -10.74, 45.72], [-2.37, -3.02, 43.63], [-2.98, -5.58, 42.84], [-2.36, -3.03, 40.94], [-2.97, -5.59, 40.15], [9.54, -10.73, 38.04], [-2.37, -3.02, 35.93], [-2.98, -5.58, 35.14], [-2.36, -3.03, 33.24], [-2.97, -5.59, 32.45], [9.44, -10.86, 30.31], [-2.54, -3.08, 28.35], [-3.01, -5.64, 27.2], [-1.07, -7.32, 48.47], [4.49, -3.03, 47.91], [2.61, -1.32, 45.72], [-1.09, -7.3, 43.63], [4.47, -3.01, 42.84], [-1.08, -7.31, 40.94], [4.48, -3.02, 40.15], [2.6, -1.31, 38.04], [-1.09, -7.3, 35.93], [4.47, -3.01, 35.14], [-1.08, -7.31, 33.24], [4.48, -3.02, 32.45], [2.67, -1.34, 30.21], [-1.08, -7.3, 28.12], [3.96, -4.89, 26.88], [6.39, -4.75, 48.47], [5.77, -7.31, 47.91], [3.89, -5.6, 45.72], [6.37, -4.73, 43.63], [5.76, -7.29, 42.84], [6.38, -4.74, 40.94], [5.77, -7.3, 40.15], [3.88, -5.59, 38.04], [6.37, -4.73, 35.93], [5.76, -7.29, 35.14], [6.38, -4.74, 33.24], [5.77, -7.3, 32.45], [3.87, -5.55, 30.45], [6.26, -4.68, 28.22], [5.86, -7.16, 27.63], [3.3, -8.18, 48.47], [2.69, -10.74, 47.91], [0.81, -9.02, 45.72], [3.28, -8.16, 43.63], [2.67, -10.72, 42.84], [3.3, -8.17, 40.94], [2.68, -10.73, 40.15], [0.8, -9.02, 38.04], [3.28, -8.16, 35.93], [2.67, -10.72, 35.14], [3.3, -8.17, 33.24], [2.68, -10.73, 32.45], [0.84, -8.98, 30.22], [3.36, -7.87, 28.14], [8.31, -5.32, 26.69], [10.76, -5.61, 48.47], [10.14, -8.17, 47.91], [8.26, -6.45, 45.72], [10.74, -5.59, 43.63], [10.13, -8.15, 42.84], [10.75, -5.6, 40.94], [10.14, -8.16, 40.15], [8.25, -6.45, 38.04], [10.74, -5.59, 35.93], [10.13, -8.15, 35.14], [10.75, -5.6, 33.24], [10.14, -8.16, 32.45], [8.21, -6.32, 30.47], [10.63, -5.46, 28.14], [10.1, -7.98, 28.04], [7.67, -9.04, 48.47], [7.06, -11.59, 47.91], [5.18, -9.88, 45.72], [7.65, -9.02, 43.63], [7.04, -11.57, 42.84], [7.67, -9.03, 40.94], [7.05, -11.58, 40.15], [5.17, -9.87, 38.04], [7.65, -9.02, 35.93], [7.04, -11.57, 35.14], [7.67, -9.03, 33.24], [7.05, -11.58, 32.45], [5.14, -9.83, 30.3], [7.68, -8.85, 28.41], [6.72, -12.31, 26.69]], "largest_force_eV_per_A": 0.077}, "notes_on_the_results": {"warnings": ["The joined cell has rearranged, moving an atom of Mg in BaMg₂As₂ by 2.0 Å, and another search could end elsewhere."]}, "run_times": ["structure search with the learned potential PET-MAD and D3 (245 atoms): 450 s on 16 vCPUs (AMD EPYC).", "r²SCAN+rVV10 potentials and edges of a bulk crystal in our DFT code, 2 runs (5 atoms): 4 to 6 s each on 16 vCPUs (AMD EPYC).", "HSE06 band edges of a bulk crystal in our DFT code, 2 runs (5 atoms): 6 to 17 s each on 16 vCPUs (AMD EPYC, Intel Xeon).", "r²SCAN+rVV10 relaxation of a slab in our DFT code, 3 runs (120 to 245 atoms): 101 to 2,418 s each on 16 vCPUs (Intel Xeon).", "r²SCAN+rVV10 single point of a slab in our DFT code (245 atoms): 591 s on 60 vCPUs (Intel Xeon).", "r²SCAN+rVV10 single point of a slab in our DFT code, 2 runs (120 to 125 atoms): 130 to 154 s each on 16 vCPUs (Intel Xeon)."]}